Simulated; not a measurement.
{"film": "amorphous In–Ga–Zn oxide (In:Ga:Zn = 10:1:1)", "defect": "an oxygen vacancy", "series": "Oxygen vacancies in amorphous In–Ga–Zn oxide (In:Ga:Zn = 10:1:1), from site to site", "method": "Plane-wave PAW DFT in our DFT code, at the one k-point (¼, ¼, ¼) and at the film's own fixed lattice. r²SCAN found the structures, with the middle of a smooth cutoff at 330 eV in the searches and then at 540 eV. HSE06, DD-PBE0 and HISS are single points at those structures, at 510 eV. DD-PBE0 has 1/ε∞ = 0.25 of exact exchange, by the film's calculated ε∞, and HISS is a double range-separated hybrid. An even number of electrons was relaxed without spin, and then tested for a lower magnetic state in r²SCAN, but in the hybrids only at saddles with a narrow gap. \"HSE06, relaxed\" is no single point, but has each structure converged again in HSE06. At each charge DFT relaxed starting structures about the site, and for a full shell that stayed there a learned potential proposed more. The lowest form at the site was taken, which needn't be the lowest in the cell. Where hops were searched, it then settled, step by step, into any lower minimum that it reaches with its electrons kept, either over less than 0.2 eV or, if that minimum is no hop away, by a way no higher than its lowest hop. Values are for the settled form unless they say otherwise. A vacancy lies at that O site of the perfect film which is left over when all O are matched to those by the least movement, so it can move while trapped electrons stay on some of the same metals. An ionised one often settles at another site, and its main level then includes that move. Annealing, which wasn't done, would let an ionised one find lower sites and the glass close up further about it, and so raise its levels. A hop moves an O or H by over 1.5 Å to another site, or changes what an H is bonded to. It keeps any trapped electrons at every minimum and saddle on its way, and in r²SCAN has a barrier back of at least 0.15 eV. Its barrier is r²SCAN's highest saddle over the start, with no zero-point energy or correction for images. Where it has several, those within 0.1 eV of that one were tested too, and some lower ones, as where its prefactor is large. Its rate adds the waiting time over any of them that lengthens the wait by a quarter or more in some method. An untested one may still be the slowest. A rate is along that one way, and counts no time in any minimum but the start. A hop's end may fall further. A single hop may be undone, so these aren't the activation energies of diffusion. Climbing-image nudged elastic bands (NEBs) ran towards the likeliest neighbouring minima. A saddle was sought at each hump, and any that converged was relaxed down both sides, until saddles, or NEBs with no hump, joined the two ends, or a few rounds had run. The lowest hops found are given, with each sort of end in turn. Rates are from harmonic transition-state theory with quantum modes and no thermal expansion, times Skodje and Truhlar's tunnelling factor for a parabolic barrier. A prefactor is one saddle's rate divided by exp(−barrier/kT), so it includes the zero-point energy, which the barrier leaves out. Every method's rate has r²SCAN's prefactor, in which any other mode within 15 cm⁻¹ of zero counts as 15. The modes are the whole cell's, at the lower cutoff. Structures and charges are r²SCAN's. In, Ga and Zn count as bonded to O within 2.65, 2.35 and 2.5 Å, and to H within 2.45, 2.2 and 2.25. A bond to O is broken or made if it passes that by 0.15 Å on both sides. Coordinates are in Å from the O, the vacant site, the H or the middle of two H.", "film's_making": "The film is modelled by 7 cubic, periodic and stoichiometric cells of 177 atoms, with no surface and no hydrogen of their own. A learned potential cooled each from a melt, at 30 K/ps from 1,900 to 700 K, at no pressure. Most compositions were cooled more slowly, but those like this one then tend to crystallise. 1 more of this film's cells was dropped for beginning to crystallise. r²SCAN relaxed the cells to zero pressure, though a cube keeps a shear stress of about 1 GPa, and aged them: it put a vacancy (neutral, and +2) or a proton at each O, or a hydride beside each metal atom, relaxed, undid that and relaxed again, and kept any form that was over 0.04 eV lower with no O–O or metal–metal bond. A wider search can still find lower ones. A sputtered or ALD film isn't made so, and its structure may differ.", "known_errors": "At 34 sites r²SCAN's search was repeated with twice the effort and another seed. Of their 50 lowest barriers, 37 stayed within 0.05 eV. The rest moved by a median of 24%, and three several-fold, mostly as the defect began in another form. At the full cutoff and with opposite finite differences, 12 hops' r²SCAN prefactors moved by 0.08 of a decade (root mean square; 20%), but the harmonic approximation itself wasn't tested. Converged again in cells eight times as large, in r²SCAN at the lower cutoff, 61 barriers moved by 0.10 eV (root mean square; 12% of their mean), and most where the defect rearranges the film widely. Nine more had saddles whose filled level lay over r²SCAN's conduction edge or within 0.3 eV of it, and at least four of those ionised. Even with their electrons kept at the defect, the nine fell by 25% on average (17% in HSE06 at those structures), and two by over 75%. At the same structures, 31 r²SCAN barriers differed in VASP by 0.05 eV (root mean square; 6%). Against the RPA at the same structures, 36 barriers of defects with H were on average 12% lower in r²SCAN, and 7 to 8% in HSE06 and DD-PBE0, while HISS's scattered by 12%. For 24 of bare vacancies, the root mean square difference was 5% in HSE06 and DD-PBE0, 10% in r²SCAN and 14% in HISS. ", "lab_check": "We found no measured barrier or rate that is known to be this defect's, so these values are unchecked. Models of films' anneals and transistors' drift that were built on like calculations have missed their tests against measurements.", "cell": {"atoms": "In60 Ga6 Zn6 O105", "side_Å": 13.36, "film's_density_g/cm³": 6.57}, "site": "cell 4, site 170 (In3), an O that was chosen at random, apart from its cell's others, but its defect then led to a lower form of the cell, in which it needn't be a typical one", "charges": [{"charge": "+2", "start": {"vacant_O_site_in_the_perfect_film": {"its_metals_(and_how_many_O_each_has)": "In at 2.04 Å (6 O), In at 2.09 Å (5 O), In at 2.10 Å (6 O)", "Bader_charge_e": -1.28, "electron's_potential_energy_over_the_mean_at_O_eV": 0.66}}, "search": "11 relaxations at neighbouring places, 18 NEBs and 21 saddles", "hops": [{"hop": "the vacancy moves", "saddles_on_the_way": 2, "at_the_highest": "a rearrangement on the way", "film's_change": {"furthest_move": "O by 1.75 Å", "move_over_0.5_Å": "8 O and 1 In", "bonds_broken": "5 In–O", "bonds_made": "6 In–O"}, "saddle": {"its_unstable_mode_moves_most": "O", "moving_O's_metals": "In at 2.06 Å (6 O), In at 2.07 Å (5 O)", "atoms_within_3.5_Å_of_the_moving_O_xyz": "O 0.00 0.00 0.00; In -1.91 0.27 0.73; In 0.01 -0.49 -2.01; In 0.27 2.69 -0.25; In 0.54 -2.68 0.63; O 1.75 0.53 -2.40; O -1.76 2.44 -0.46; O 1.05 -2.44 -1.56; O -1.21 0.49 2.87; O -3.14 0.04 -0.99; O 2.38 2.37 -0.08; In 3.22 0.51 -0.90; O -2.69 -1.55 1.46; O -1.55 -1.55 -2.70", "imaginary_wavenumber_cm⁻¹": 156}, "end": {"metals_about_the_emptied_site": "In4"}, "end_over_the_start_eV": {"r²SCAN": -0.18, "HSE06": -0.1, "DD-PBE0": -0.1, "HISS": 0.02}, "barrier_eV": {"r²SCAN": 0.44, "HSE06": 0.48, "DD-PBE0": 0.48, "HISS": 0.58}, "barrier's_range_across_methods": {"eV": 0.13, "percent_of_their_mean": 26}, "zero-point_change_eV": -0.02, "rates": {"100 °C": {"prefactor_THz": 51.0, "log10_of_the_rate_per_second": {"r²SCAN": 7.7, "HSE06": 7.3, "DD-PBE0": 7.2, "HISS": 5.9}, "range_in_decades": 1.8}, "250 °C": {"prefactor_THz": 48.0, "log10_of_the_rate_per_second": {"r²SCAN": 9.4, "HSE06": 9.1, "DD-PBE0": 9.0, "HISS": 8.1}, "range_in_decades": 1.3}, "400 °C": {"prefactor_THz": 46.0, "log10_of_the_rate_per_second": {"r²SCAN": 10.3, "HSE06": 10.1, "DD-PBE0": 10.1, "HISS": 9.4}, "range_in_decades": 1.0}}}, {"hop": "the vacancy moves", "saddles_on_the_way": 2, "film's_change": {"furthest_move": "O by 1.96 Å", "move_over_0.5_Å": "10 O, 2 In and 1 Ga", "bonds_broken": "6 In–O and 1 Ga–O", "bonds_made": "5 In–O and 1 Zn–O"}, "saddle": {"its_unstable_mode_moves_most": "O", "moving_O's_metals": "In at 2.02 Å (5 O), In at 2.05 Å (6 O)", "atoms_within_3.5_Å_of_the_moving_O_xyz": "O 0.00 0.00 0.00; In 1.77 0.17 0.96; In -1.33 -0.31 1.53; Ga 1.34 -0.93 -1.89; O 2.20 0.68 -1.24; O -2.85 -0.02 -0.39; O 0.66 -0.01 2.85; O -0.28 -1.30 -2.61; O -0.51 1.79 -2.53; In 1.07 2.61 -1.59; O 2.22 -1.83 1.55; O -1.68 1.60 2.42; In -2.42 1.51 -1.81; O -1.02 -2.37 2.32", "imaginary_wavenumber_cm⁻¹": 102}, "end": {"metals_about_the_emptied_site": "In2Ga"}, "end_over_the_start_eV": {"r²SCAN": -0.11, "HSE06": 0.04, "DD-PBE0": 0.04, "HISS": 0.18}, "barrier_eV": {"r²SCAN": 0.54, "HSE06": 0.59, "DD-PBE0": 0.59, "HISS": 0.72}, "barrier's_range_across_methods": {"eV": 0.18, "percent_of_their_mean": 29}, "zero-point_change_eV": -0.01, "rates": {"100 °C": {"prefactor_THz": 10.0, "log10_of_the_rate_per_second": {"r²SCAN": 5.7, "HSE06": 5.0, "DD-PBE0": 5.0, "HISS": 3.3}, "range_in_decades": 2.4}, "250 °C": {"prefactor_THz": 9.8, "log10_of_the_rate_per_second": {"r²SCAN": 7.8, "HSE06": 7.3, "DD-PBE0": 7.3, "HISS": 6.1}, "range_in_decades": 1.7}, "400 °C": {"prefactor_THz": 9.6, "log10_of_the_rate_per_second": {"r²SCAN": 9.0, "HSE06": 8.5, "DD-PBE0": 8.5, "HISS": 7.6}, "range_in_decades": 1.3}}}, {"hop": "the vacancy moves", "saddles_on_the_way": 1, "film's_change": {"furthest_move": "O by 2.33 Å", "move_over_0.5_Å": "6 O", "bonds_broken": "5 In–O", "bonds_made": "5 In–O"}, "saddle": {"its_unstable_mode_moves_most": "O", "moving_O's_metals": "In at 2.03 Å (5 O), In at 2.22 Å (6 O), In at 2.52 Å (6 O)", "atoms_within_3.5_Å_of_the_moving_O_xyz": "O 0.00 0.00 0.00; In 0.12 -1.99 -0.41; In -2.13 0.60 0.02; In 2.05 -0.05 1.47; O -1.43 1.76 -1.63; O 2.20 -1.74 0.17; In -0.62 0.25 -2.85; O -2.51 -1.23 1.00; O 0.46 -1.70 -2.51; O -1.95 1.26 2.05; O 1.47 1.75 2.27; In 2.53 1.24 -1.82; Zn -0.22 1.52 3.06; O 3.27 1.16 0.13", "imaginary_wavenumber_cm⁻¹": 72}, "end": {"metals_about_the_emptied_site": "In4"}, "end_over_the_start_eV": {"r²SCAN": 0.49, "HSE06": 0.53, "DD-PBE0": 0.53, "HISS": 0.59}, "barrier_eV": {"r²SCAN": 0.74, "HSE06": 0.87, "DD-PBE0": 0.87, "HISS": 1.03}, "barrier's_range_across_methods": {"eV": 0.29, "percent_of_their_mean": 33}, "zero-point_change_eV": -0.03, "rates": {"100 °C": {"prefactor_THz": 16.0, "log10_of_the_rate_per_second": {"r²SCAN": 3.2, "HSE06": 1.4, "DD-PBE0": 1.4, "HISS": -0.7}, "range_in_decades": 3.9}, "250 °C": {"prefactor_THz": 15.0, "log10_of_the_rate_per_second": {"r²SCAN": 6.0, "HSE06": 4.8, "DD-PBE0": 4.8, "HISS": 3.3}, "range_in_decades": 2.8}, "400 °C": {"prefactor_THz": 14.0, "log10_of_the_rate_per_second": {"r²SCAN": 7.6, "HSE06": 6.6, "DD-PBE0": 6.6, "HISS": 5.5}, "range_in_decades": 2.2}}}], "notes": ["At the start, relaxing in HSE06 led to another structure, with a move of 0.8 Å, so that has no value."]}, {"charge": "0", "start": {"vacant_O_site_in_the_perfect_film": {"its_metals_(and_how_many_O_each_has)": "In at 2.04 Å (6 O), In at 2.09 Å (5 O), In at 2.10 Å (6 O)", "Bader_charge_e": -1.28, "electron's_potential_energy_over_the_mean_at_O_eV": 0.66}, "trapped_electrons": {"of_the_highest_filled_level": "In with 4 O has 15% (and gains 0.57 e), In with 4 O has 11% (and gains 0.33 e)", "closest_of_those_metals": "In–In at 2.96 Å, against 3.76 in the perfect film"}}, "search": "12 relaxations at neighbouring places, 11 NEBs and 17 saddles", "ionising": "It can give electrons to the conduction band. In r²SCAN the lowest such way found has its top 0.32 eV over the start. That is only an upper bound, and has no rate, since the band lies well over its true edge at this k-point.", "hops": "None with a converged saddle and its electrons trapped all the way was found within about 3.5 eV, which doesn't show that there is none."}], "note_on_the_runs": "A run of rough relaxations has up to four, with the time of all and the steps of the longest.", "run_times": ["rough r²SCAN relaxations of a search, in our DFT code, 16 runs (176 atoms): 162 to 730 s each on 8 vCPUs (AMD EPYC).", "rough r²SCAN bands, with their saddles and descents, in our DFT code, 102 runs (176 atoms): 90 to 3,012 s each on 8 vCPUs (AMD EPYC, Intel Xeon).", "rough r²SCAN relaxations of a search, in our DFT code, 3 runs (176 atoms): 440 to 686 s each on 4 vCPUs (AMD EPYC, Intel Xeon).", "rough r²SCAN bands, with their saddles and descents, in our DFT code, 18 runs (176 atoms): 479 to 4,369 s each on 4 vCPUs (AMD EPYC, Intel Xeon).", "r²SCAN saddle search and single point, in our DFT code, 4 runs (176 atoms): 270 to 415 s each on 8 vCPUs (AMD EPYC).", "single points in HSE06, DD-PBE0, HISS, with the search for lower states, in our DFT code, 6 runs (176 atoms): 43 to 55 s each on one H100.", "HSE06 saddle search and single point, in our DFT code, 3 runs (176 atoms): 35 to 39 s each on one H100.", "r²SCAN relaxation and single point, in our DFT code, 3 runs (176 atoms): 224 to 333 s each on 8 vCPUs (AMD EPYC, Intel Xeon).", "HSE06 relaxation and single point, in our DFT code, 3 runs (176 atoms): 27 to 33 s each on one H100.", "the whole cell's rough r²SCAN force constants, by finite differences, in our DFT code, 4 runs (176 atoms): 213 to 298 s each on one H100.", "rough r²SCAN relaxations of a search, in our DFT code, 3 runs (176 atoms): 18 to 24 s each on one H100.", "rough r²SCAN bands, with their saddles and descents, in our DFT code, 8 runs (176 atoms): 22 to 52 s each on one H100."]}